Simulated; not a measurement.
{"reaction": "Mo(CO)5 + CH3CH2I → Mo(C2H5)I(CO)5", "what": "Oxidative addition in the gas: the metal inserts into the C–I bond of CH3CH2I.", "about": "One reaction of two uncharged molecules in the gas. The first is a precursor for atomic layer or chemical vapour deposition, a fragment of one or the product of its earlier exchanges, and the other a co-reactant, etchant, by-product or radical that it may meet. Such reactions run where doses overlap, and are only analogues of those on a surface. The reaction was listed by rule, so the same pair may react faster in another way, and its molecules may never have been made. Each is taken as a monomer, though some, such as BH3 and many of Al's, dimerise. Formulas show which atoms are joined, and no multiple bonds.", "method": {"program": "PySCF 2.15.1, in Gaussian basis sets with density fitting. Elements beyond Kr have scalar-relativistic core potentials, and lighter ones no relativity.", "search": "The learned potential OrbMol-v2 searched each molecule's shapes, conformers and spins. It sought the path from random guesses with the bonds half made, and by drawing the free molecules together, and followed each saddle down on both sides. Isomers of one complex are taken to interconvert freely.", "structures": "The lowest few forms of each molecule and the lowest path's saddles were relaxed in ωB97X-D3(BJ), in def2-TZVP with def2-SVP on C and H. So were that path's intermediates, and the reactants' complex and the deepest one where the potential binds them by over 34 kJ/mol, in one whole spin. That functional also gave the harmonic vibrations (by finite differences), the dipoles, the Mayer bond orders and the Hirshfeld charges, whose free atoms are spherical, spin-restricted Hartree–Fock ones.", "energies": "Single points on those structures in def2-TZVPD, with no counterpoise correction. ωB97M-V is the main method, and each molecule has the spin that is lowest in it. Open shells are unrestricted, and so is a singlet saddle, pair's complex or molecule with a partly filled d shell, where ωB97X-D3(BJ) finds that lower. Those states were tested for stability only in that functional, from which the others start. The d⁰ molecules of Cr, Ru and Os were tested too, unless a doubt says otherwise, but are taken as open shells only where all four functionals prefer that by 8 kJ/mol or more, since exact exchange favours it. Other singlet molecules are restricted and untested. r²SCAN has no exact exchange, and usually puts barriers too low. Spin–orbit coupling is left out, but for the levels of free O, OH and halogen atoms, which are from separate first-order PBE0 runs in our DFT code.", "thermal_terms": "Ideal gases at 1 bar, of rigid rotors with unscaled harmonic vibrations, each in one conformer. The entropy of modes under about 100 cm⁻¹ is damped by Grimme's formula. All the methods share these terms.", "rates": "Transition-state theory from the free reactants over each saddle, with Eckart's tunnelling. That is in series with their meeting, as hard spheres 5 Å across, and with the products' parting, by detailed balance with such a meeting (or for a single product, with its falling apart at kT/h). They're forward rates, in the limit of high pressure, with any complex in a steady state. An error of 10 kJ/mol changes one eightfold at 300 °C. The shared entropies' error can be tenfold too, and isn't in the spread."}, "known_errors": ["Against measurements on small molecules, ωB97M-V missed three of our five marks. Its reaction enthalpies are off by 7 kJ/mol on average (8%) in 27 cases with no transition metal, which passed, and by 20 (24%) in 14 with one, which missed. Its 16 rates of abstraction are off threefold on average, which passed. Its 12 other rates are off twentyfold, and their changes between like cases by 106%, which missed. The worst are its only two of transition metals: Ti(NMe2)4 with NH3 is ten million times too slow, for no known reason, and Fe(CO)4 with H2, which changes spin, 20,000 times too fast. Its 20 activation energies are off by 7 kJ/mol (42%), which missed. In that order CCSD(T), which lacks that Ti case, is off by 6%, 16%, elevenfold, eightfold and 21%. Four more cases have no calculated rate. Nearly all the rates are of silanes and germanes, and none is of Mo, W, Ru, Rh or Ir, nor of an exchange between centres, a silylation, an addition to an oxo or a transfer of O.", "In 47 random cases with a rate, most of them small, a separate search from other random starts gave one over ten times higher in 1 (2%), by 300,000 times, and over ten times lower in 2.", "DFT refines only the potential's lowest saddle for a stage, unless that fails. "], "molecules": {"Mo(CO)5": {"spin": "singlet", "charges_e": ["Mo +0.27"], "dipole_D": 2.78, "symmetry_number": 4}, "CH3CH2I": {"spin": "singlet", "reacting_bonds": ["C–I 2.13 Å, order 1.03"], "charges_e": ["C -0.08"], "dipole_D": 1.91, "symmetry_number": 1}, "Mo(C2H5)I(CO)5": {"spin": "singlet", "reacting_bonds": ["Mo–C 2.36 Å, order 0.81", "Mo–I 2.79 Å, order 0.91"], "charges_e": ["Mo +0.25"], "dipole_D": 3.27, "symmetry_number": 1}}, "the_parted_bond_in_the_product": "C–I 4.90 Å, order 0.03", "reaction_enthalpy_at_298_K_kJ_mol": {"ωB97M-V": -54.2, "PW6B95-D3(BJ)": -35.7, "PBE0-D3(BJ)": -34.4, "r²SCAN-D4": -33.2, "range": "21.0 kJ/mol, 53% of their mean size", "signs": "agree"}, "of_which_zero_point_kJ_mol": 2.7, "reaction_entropy_at_298_K_J_mol_K": -166.7, "ωB97M-V_reaction_free_energy_at_1_bar_kJ_mol": {"100 °C": 8.6, "200 °C": 25.8, "300 °C": 42.8, "400 °C": 59.7}, "paths": [{"whole_spin": "singlet", "tries": 128, "path": "The lowest found. A lower one may exist.", "stages": [{"imaginary_mode_cm-1": "397i", "enthalpy_over_the_free_reactants_at_298_K_kJ_mol": {"ωB97M-V": 67.2, "PW6B95-D3(BJ)": 50.6, "PBE0-D3(BJ)": 55.0, "r²SCAN-D4": 51.4, "range": "16.6 kJ/mol, 30% of their mean size", "signs": "agree"}, "of_which_zero_point_kJ_mol": 0.0, "entropy_at_298_K_J_mol_K": -171.6, "parting": ["C–I 2.65 Å, order 0.49"], "forming": ["Mo–C 2.84 Å, order 0.37", "Mo–I 2.85 Å, order 0.63"], "charge_on_the_first_reactants_atoms_e": -0.05, "structure_Å": "Mo 0.00 0.00 0.00; C -0.87 -1.07 -1.42; O -1.38 -1.69 -2.25; C 0.58 -1.75 0.95; O 0.88 -2.73 1.45; C -0.69 1.67 -0.96; O -1.10 2.58 -1.52; C 1.70 -0.21 -1.10; O 2.62 -0.37 -1.76; C -1.83 -0.02 1.00; O -2.84 -0.07 1.52; C 3.22 1.93 0.85; H 3.56 0.92 0.59; H 3.39 2.11 1.91; H 3.83 2.64 0.26; C 1.79 2.16 0.45; H 1.64 2.14 -0.63; H 1.30 3.03 0.89; I 0.70 1.01 2.57"}], "lowest_complexes_found": [{"what": "the reactants' complex", "enthalpy_over_the_free_reactants_at_298_K_kJ_mol": {"ωB97M-V": -93.0, "PW6B95-D3(BJ)": -96.2, "PBE0-D3(BJ)": -99.2, "r²SCAN-D4": -91.9, "range": "7.3 kJ/mol, 8% of their mean size", "signs": "agree"}, "entropy_at_298_K_J_mol_K": -161.1, "parting": ["C–I 2.13 Å, order 1.00"], "forming": ["Mo–C 3.91 Å, order 0.00", "Mo–I 2.79 Å, order 0.55"], "charge_on_the_first_reactants_atoms_e": -0.22}]}], "rates": {"°C": [100, 200, 300, 400], "log10_rate_constant_cm3_per_molecule_and_s": {"ωB97M-V": [-24.8, -22.7, -21.3, -20.3], "PW6B95-D3(BJ)": [-22.5, -20.9, -19.8, -19.0], "PBE0-D3(BJ)": [-23.1, -21.4, -20.2, -19.4], "r²SCAN-D4": [-22.6, -21.0, -19.9, -19.1], "range": [2.3, 1.8, 1.5, 1.3]}, "ωB97M-V_log10_chance_per_collision": [-15.2, -13.1, -11.8, -10.8], "ωB97M-V_limited_at_300_°C_by": "a saddle", "ωB97M-V_tunnelling_factor_at_the_highest_saddle": [1.1, 1.1, 1.0, 1.0]}, "doubts": ["A single product has to lose its energy in collisions, so at a reactor's low pressure the rate can be far lower, or the product may fall apart in another way.", "Only side-on paths were sought, and none by attack on the carbon's back or by radicals.", "Some of these results are doubtful; see the notes after them."], "notes_on_the_results": {"doubts": ["In ωB97X-D3(BJ) Mo(C2H5)I(CO)5 has a singlet form at least 21 kJ/mol lower, in which a new C–C bond has formed, so it may not last.", "The product's values are for its lowest isomer, whose new ligands are 144° apart. The path may end in a higher isomer that has them side by side, and no way between the two was sought."]}, "run_times": ["search over shapes, conformers and spins, with the learned potential OrbMol-v2, 3 runs (8 to 19 atoms): 19 to 158 s each on 4 vCPUs (AMD EPYC).", "ωB97X-D3(BJ) relaxations and vibrations, and single points in four functionals, in PySCF (11 atoms): 1,636 s on 8 vCPUs (AMD EPYC).", "ωB97X-D3(BJ) relaxations and vibrations, and single points in four functionals, in PySCF (8 atoms): 100 s on 4 vCPUs (AMD EPYC).", "ωB97X-D3(BJ) relaxations and vibrations, and single points in four functionals, in PySCF (19 atoms): 5,246 s on 16 vCPUs (Intel Xeon).", "search for a reaction's path, with the learned potential OrbMol-v2, 2 runs (19 atoms): 581 to 592 s each on 16 vCPUs (AMD EPYC).", "ωB97X-D3(BJ) saddle search and vibrations, and single points in four functionals, in PySCF (19 atoms): 2,491 s on 16 vCPUs (AMD EPYC).", "ωB97X-D3(BJ) relaxation of a complex, its vibrations, and single points in four functionals, in PySCF (19 atoms): 2,749 s on 16 vCPUs (AMD EPYC)."]}